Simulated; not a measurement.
{"reaction": "MoCl5 + Si2H6 → MoHCl4 + SiH3SiH2Cl", "what": "Exchange of ligands in the gas: Cl on Mo changes places with H on the Si of Si2H6.", "about": "One reaction of two uncharged molecules in the gas. The first is a precursor for atomic layer or chemical vapour deposition, a fragment of one or the product of its earlier exchanges, and the other a co-reactant, etchant, by-product or radical that it may meet. Such reactions run where doses overlap, and are only analogues of those on a surface. The reaction was listed by rule, so the same pair may react faster in another way, and its molecules may never have been made. Each is taken as a monomer, though some, such as BH3 and many of Al's, dimerise. Formulas show which atoms are joined, and no multiple bonds.", "method": {"program": "PySCF 2.15.1, in Gaussian basis sets with density fitting. Elements beyond Kr have scalar-relativistic core potentials, and lighter ones no relativity.", "search": "The learned potential OrbMol-v2 searched each molecule's shapes, conformers and spins. It sought the path from random guesses with the bonds half made, and by drawing the free molecules together, and followed each saddle down on both sides. Isomers of one complex are taken to interconvert freely.", "structures": "The lowest few forms of each molecule and the lowest path's saddles were relaxed in ωB97X-D3(BJ), in def2-TZVP with def2-SVP on C and H. So were that path's intermediates, and the reactants' complex and the deepest one where the potential binds them by over 34 kJ/mol, in one whole spin. That functional also gave the harmonic vibrations (by finite differences), the dipoles, the Mayer bond orders and the Hirshfeld charges, whose free atoms are spherical, spin-restricted Hartree–Fock ones.", "energies": "Single points on those structures in def2-TZVPD, with no counterpoise correction. ωB97M-V is the main method, and each molecule has the spin that is lowest in it. Open shells are unrestricted, and so is a singlet saddle, pair's complex or molecule with a partly filled d shell, where ωB97X-D3(BJ) finds that lower. Those states were tested for stability only in that functional, from which the others start. The d⁰ molecules of Cr, Ru and Os were tested too, unless a doubt says otherwise, but are taken as open shells only where all four functionals prefer that by 8 kJ/mol or more, since exact exchange favours it. Other singlet molecules are restricted and untested. r²SCAN has no exact exchange, and usually puts barriers too low. Spin–orbit coupling is left out, but for the levels of free O, OH and halogen atoms, which are from separate first-order PBE0 runs in our DFT code.", "CCSD(T)": "On restricted Hartree–Fock orbitals with a frozen core, in def2-TZVPP, plus MP2's change on going to def2-QZVPP. It isn't extrapolated to a complete basis. Transition metals' outer s and p shells, and the d shells of Ga to Br and In to I, are correlated in these valence bases with no counterpoise correction, which overbinds their saddles and complexes (by up to 26 kJ/mol, or 39%, in a few tests in MP2).", "thermal_terms": "Ideal gases at 1 bar, of rigid rotors with unscaled harmonic vibrations, each in one conformer. The entropy of modes under about 100 cm⁻¹ is damped by Grimme's formula. All the methods share these terms.", "rates": "Transition-state theory from the free reactants over each saddle, with Eckart's tunnelling. That is in series with their meeting, as hard spheres 5 Å across, and with the products' parting, by detailed balance with such a meeting (or for a single product, with its falling apart at kT/h). They're forward rates, in the limit of high pressure, with any complex in a steady state. An error of 10 kJ/mol changes one eightfold at 300 °C. The shared entropies' error can be tenfold too, and isn't in the spread."}, "known_errors": ["Against measurements on small molecules, ωB97M-V missed three of our five marks. Its reaction enthalpies are off by 7 kJ/mol on average (8%) in 27 cases with no transition metal, which passed, and by 20 (24%) in 14 with one, which missed. Its 16 rates of abstraction are off threefold on average, which passed. Its 12 other rates are off twentyfold, and their changes between like cases by 106%, which missed. The worst are its only two of transition metals: Ti(NMe2)4 with NH3 is ten million times too slow, for no known reason, and Fe(CO)4 with H2, which changes spin, 20,000 times too fast. Its 20 activation energies are off by 7 kJ/mol (42%), which missed. In that order CCSD(T), which lacks that Ti case, is off by 6%, 16%, elevenfold, eightfold and 21%. Four more cases have no calculated rate. Nearly all the rates are of silanes and germanes, and none is of Mo, W, Ru, Rh or Ir, nor of an exchange between centres, a silylation, an addition to an oxo or a transfer of O.", "In 47 random cases with a rate, most of them small, a separate search from other random starts gave one over ten times higher in 1 (2%), by 300,000 times, and over ten times lower in 2.", "DFT refines only the potential's lowest saddle for a stage, unless that fails. "], "molecules": {"MoCl5": {"spin": "doublet", "reacting_bonds": ["Mo–Cl 2.28 Å, order 1.13"], "charges_e": ["Mo +0.65"], "dipole_D": 1.23, "symmetry_number": 2}, "Si2H6": {"spin": "singlet", "reacting_bonds": ["Si–H 1.49 Å, order 0.95"], "charges_e": ["Si +0.20"], "dipole_D": 0.0, "symmetry_number": 6}, "MoHCl4": {"spin": "doublet", "reacting_bonds": ["Mo–H 1.64 Å, order 0.92"], "charges_e": ["Mo +0.61"], "dipole_D": 0.03, "symmetry_number": 2}, "SiH3SiH2Cl": {"spin": "singlet", "reacting_bonds": ["Si–Cl 2.06 Å, order 1.11"], "charges_e": ["Si +0.25"], "dipole_D": 1.44, "symmetry_number": 1}}, "reaction_enthalpy_at_298_K_kJ_mol": {"ωB97M-V": -40.0, "PW6B95-D3(BJ)": -24.5, "PBE0-D3(BJ)": -27.8, "r²SCAN-D4": -15.3, "CCSD(T)": -27.8, "range": "24.7 kJ/mol, 91% of their mean size", "signs": "agree"}, "of_which_zero_point_kJ_mol": 2.3, "reaction_entropy_at_298_K_J_mol_K": 29.1, "ωB97M-V_reaction_free_energy_at_1_bar_kJ_mol": {"100 °C": -50.5, "200 °C": -52.9, "300 °C": -55.1, "400 °C": -57.2}, "paths": [{"whole_spin": "doublet", "tries": 216, "path": "The lowest found. A lower one may exist.", "stages": [{"saddle_between": "the reactants' complex and the products' complex, by descents in DFT", "imaginary_mode_cm-1": "136i", "enthalpy_over_the_free_reactants_at_298_K_kJ_mol": {"ωB97M-V": 44.6, "PW6B95-D3(BJ)": 38.9, "PBE0-D3(BJ)": 39.5, "r²SCAN-D4": 52.5, "range": "13.6 kJ/mol, 31% of their mean size", "signs": "agree"}, "of_which_zero_point_kJ_mol": 7.0, "entropy_at_298_K_J_mol_K": -169.5, "parting": ["Mo–Cl 2.49 Å, order 0.66", "Si–H 1.66 Å, order 0.36"], "forming": ["Mo–H 1.75 Å, order 0.52", "Si–Cl 2.49 Å, order 0.45"], "other_bonds_between_the_two": ["Mo–Si 3.07 Å, order 0.26"], "charge_on_the_first_reactants_atoms_e": -0.01, "spin_on_them": 1.01, "structure_Å": "Mo 0.00 0.00 0.00; Cl 1.50 1.30 -1.09; Cl 0.33 1.25 1.83; Cl -0.47 -1.76 1.40; Cl -1.98 0.61 -0.74; Cl -0.10 -1.50 -1.98; Si 0.43 -4.47 -0.84; H -0.95 -4.29 -0.35; H 1.10 -5.57 -0.09; H 0.43 -4.78 -2.29; Si 1.66 -2.52 -0.55; H 2.66 -2.23 -1.61; H 2.39 -2.58 0.75; H 1.48 -0.92 -0.11"}]}], "rates": {"°C": [100, 200, 300, 400], "log10_rate_constant_cm3_per_molecule_and_s": {"ωB97M-V": [-21.6, -20.2, -19.2, -18.5], "PW6B95-D3(BJ)": [-20.8, -19.5, -18.7, -18.1], "PBE0-D3(BJ)": [-20.9, -19.6, -18.7, -18.1], "r²SCAN-D4": [-22.7, -21.0, -19.9, -19.1], "range": [1.9, 1.5, 1.2, 1.0]}, "ωB97M-V_log10_chance_per_collision": [-12.1, -10.7, -9.8, -9.1], "ωB97M-V_limited_at_300_°C_by": "a saddle", "ωB97M-V_tunnelling_factor_at_the_highest_saddle": [1.0, 1.0, 1.0, 1.0]}, "run_times": ["search over shapes, conformers and spins, with the learned potential OrbMol-v2, 4 runs (6 to 8 atoms): 12 to 19 s each on 4 vCPUs (Intel Xeon).", "ωB97X-D3(BJ) relaxations and vibrations, and single points in four functionals, in PySCF, 2 runs (6 atoms): 811 to 1,621 s each on 16 vCPUs (AMD EPYC).", "ωB97X-D3(BJ) relaxations and vibrations, and single points in four functionals, in PySCF, 2 runs (8 atoms): 60 to 114 s each on 4 vCPUs (AMD EPYC, Intel Xeon).", "search for a reaction's path, with the learned potential OrbMol-v2, 2 runs (14 atoms): 282 to 371 s each on 16 vCPUs (AMD EPYC, Intel Xeon).", "ωB97X-D3(BJ) saddle search and vibrations, and single points in four functionals, in PySCF (14 atoms): 5,492 s on 16 vCPUs (AMD EPYC).", "CCSD(T) in a triple-zeta basis, and MP2 in that and a quadruple-zeta one, in PySCF, 2 runs (6 atoms): 1,806 to 2,445 s each on 16 vCPUs (AMD EPYC).", "CCSD(T) in a triple-zeta basis, and MP2 in that and a quadruple-zeta one, in PySCF, 2 runs (8 atoms): 59 to 179 s each on 4 vCPUs (AMD EPYC)."]}